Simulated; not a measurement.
{"formula": "Y2MnNi9", "space_group": "P4/mmm", "property": "magnetocrystalline anisotropy and orbital moments", "method": {"name": "r²SCAN with spin–orbit coupling, in the projected form, by second variation, summed by tetrahedra", "program": "dft", "known_error": "On 20 ferromagnetic metals in our tests, given their measured structures and orders, it had the measured easy direction for 16 and the anisotropy constant within a factor of two for 10, but another order can reverse its sign. r²SCAN has no unique form for spins that can tilt. On 60 random magnets with small cells, in the DFT code but with smearing, older PAW data and coarser k-meshes, the spin–orbit part in its multicollinear form, which we trust less, differed from the projected form's by a median of 21%, and had the other sign for 6. In the projected form, second variation came within 10% of self-consistent runs for 56 of the 58 of those that had both."}, "notes": ["The anisotropy is for 0 K, and includes the dipolar energy. We haven't tested the orbital moments against measurements.", "An element's sites are numbered as they come in the structure.", "The remaining notes are on the crystal's structure and ground state.", "r²SCAN can give a metal moments that are too large, or that the real one lacks, and can choose the wrong order."], "caution": "Some of these results are doubtful; see the notes after them.", "structure": {"cell": {"a": 3.764, "c": 11.097}, "sites": [["Y", "2g", 0, 0, 0.325], ["Mn", "1a", 0, 0, 0], ["Ni", "1c", 0.5, 0.5, 0], ["Ni", "2e", 0, 0.5, 0.5], ["Ni", "2h", 0.5, 0.5, 0.3262], ["Ni", "4i", 0, 0.5, 0.1463]], "relaxed_in": "r²SCAN", "starting_structure": "a guess, made by putting other elements into a known structure and scaling its cell"}, "values": {"anisotropy_constant_MJ_per_m3": 0.0013, "anisotropy_energy_meV_per_magnetic_atom": 0.0002, "easy_axis": "c", "direction_is_clear_of_the_k_point_error": false, "spin_magnetisation_T": 0.5, "orbital_moments_μB": {"spins along c": {"Mn": 0.014, "Ni1": 0.042, "Ni2": 0.015, "Ni3": 0.011, "Ni4": 0.038}, "spins along a": {"Mn": 0.012, "Ni1": 0.039, "Ni2": 0.013, "Ni3": 0.014, "Ni4": 0.034}}}, "ground_state": {"method": "r²SCAN", "program": "dft", "energy_above_hull_meV_per_atom": 181, "magnetic_order": "ferromagnetic", "kind_of_order_is_decided_in_this_method": false}, "notes_on_the_results": {"notes": ["Spin–orbit coupling is added to the collinear state by second variation. In r²SCAN the spin moments within atomic spheres are Y −0.07, Mn 3.66, Ni1 0.71, Ni2 0.18, Ni3 0.18, Ni4 0.61 μB. The magnetic atoms are taken to be those of Mn, Ni1 and Ni4.", "The easy axis comes out as c. Spins at right angles to it, along a, cost 0.0002 meV per magnetic atom more, so K = 0.0013 MJ/m³, to within about 0.0153 from the k-points and how they are summed. K is too near its error, so which direction is easier isn't settled.", "In meV per magnetic atom, the energy along a less that along c is made of +0.0164 from spin–orbit coupling in second variation with smearing, +0.0050 from removing the smearing and −0.0212 from the dipolar fields between the atoms (without a sample's shape). Half the change in each element's spin–orbit energy is Y +0.0103, Mn +0.0009, Ni +0.0052. That splits what two elements cause together equally between them, and would add up to the first part if second order were exact.", "Orbital moments are means over a site's atoms, projected on orthogonalised (Löwdin) atomic orbitals, in second variation, and positive where parallel to the atom's spin.", "The anisotropy field 2|K|/M would be 0.0063 T and the hardness 0.08, but no field, magnetic hardness or energy product is given as a value, since K's sign isn't settled.", "The dipolar part is summed over the spin density of the run without spin–orbit coupling. It leaves out each atom's field on itself, taking an atom to be all the points that lie nearest to it. With touching spheres as the atoms, it would be −0.0213 meV per magnetic atom, in place of −0.0212.", "In its projected form, r²SCAN sees the spin density only along the direction that is being tested, so a tilt of the spins away from that direction has no exchange field.", "The finest k-mesh has 2,304 points. The directions' energies are summed on it by tetrahedra, which have no smearing but converge more slowly with the k-mesh. The density, the spin and orbital moments and the elements' shares have a Gaussian smearing of 0.1 eV. The PAW data and the cutoff, of 528 eV, are the defaults of the DFT code.", "The remaining notes are on the crystal's structure and ground state.", "The magnetic order is undecided, since the lowest states are too close to rank with confidence."]}, "run_times": {"this_property": ["r²SCAN single point (12 atoms, 288 k-points, spin-polarised): 36 s on 4 vCPUs (Intel Xeon).", "NumPy and SciPy, dipolar sum over the spin density: 8 s on 4 vCPUs (Intel Xeon).", "r²SCAN single point with force-theorem magnetic anisotropy, continued from the converged state (12 atoms, 288 k-points, 2,304-point k-mesh for the non-self-consistent bands, spin-polarised): 6.3 min on 4 vCPUs (Intel Xeon).", "Together these used 28 vCPU-minutes."]}}